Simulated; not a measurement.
{"series": "added Br, on bare CoSi₂(111), ending in a Si–Co–Si trilayer", "what_changes": "the coverage", "about": "These values are gathered from the members' own records, and the series may have further members that aren't given here. A pair of members is compared in the methods that have both. The methods disagree on it if two put it in opposite orders, each by more than any stated margin, and it's otherwise too close to tell if one is within that margin. Signs are counted likewise. A percentage is null where the mean size is within the margin. Agreement between methods doesn't show that they're right.", "quantities": [{"quantity": "the mean energy of 1/2 Br₂(g) → Br(surface), in eV", "methods_and_checks": ["r²SCAN+rVV10, on the lowest structures that a search on learned potentials and DFT's relaxations found. A mean or a change counts from the starting surface. RPBE and rev-vdW-DF2 are single points on the r²SCAN+rVV10 structures and lattice, and of those only rev-vdW-DF2 has dispersion. The cell keeps the untreated lattice, so a modified layer can be strained. Energies have no zero-point, thermal or spin–orbit terms, and none is a barrier. These values haven't been checked against measurements."], "members": [{"member": "0.9 per nm², or 1/9 for each (1×1) cell of the unreconstructed face", "note": "The added atoms lie on the surface, and break none of its back bonds.", "r²SCAN+rVV10": -1.89, "RPBE": -1.23, "rev-vdW-DF2": -1.63}, {"member": "3.6 per nm², or 4/9 for each (1×1) cell of the unreconstructed face", "note": "The added atoms lie on the surface, and break none of its back bonds.", "r²SCAN+rVV10": -1.91, "RPBE": -1.18, "rev-vdW-DF2": -1.63}, {"member": "8.2 per nm², or 1 for each (1×1) cell of the unreconstructed face", "note": "The added atoms lie on the surface, and break none of its back bonds.", "r²SCAN+rVV10": -1.96, "RPBE": -1.21, "rev-vdW-DF2": -1.68}, {"member": "12.8 per nm², or 14/9 for each (1×1) cell of the unreconstructed face", "note": "Back bonds broken in the cell: 9. Added atoms that lie beneath a neighbour: 0. Atoms other than H, N, O, S and halogens that lie over 1.2 Å from the starting places that they best match: 3 Si (up to 4.9 Å; 3 lifted by over 1.5 Å, and at most 4.4). New bonds among the surface's own atoms: 3 Si–Si.", "r²SCAN+rVV10": -1.49, "RPBE": -0.92, "rev-vdW-DF2": -1.32}, {"member": "16.4 per nm², or 2 for each (1×1) cell of the unreconstructed face", "note": "Back bonds broken in the cell: 18. Added atoms that lie beneath a neighbour: 0. Atoms other than H, N, O, S and halogens that lie over 1.2 Å from the starting places that they best match: 6 Si (up to 4.8 Å; 6 lifted by over 1.5 Å, and at most 4.3). New bonds among the surface's own atoms: 6 Si–Si. Its own record lists a doubt.", "r²SCAN+rVV10": -1.23, "RPBE": -0.71, "rev-vdW-DF2": -1.09}], "agreement": {"margin": 0.03, "all methods": {"on_each_member's_sign": {"agree": 5, "disagree": 0}, "on_each_pair's_order": {"agree": 7, "disagree": 0, "too_close_to_tell": 3}}, "RPBE against r²SCAN+rVV10": {"on_each_member's_sign": {"agree": 5, "disagree": 0}, "on_each_pair's_order": {"agree": 7, "disagree": 0, "too_close_to_tell": 3}, "mean_difference": 0.646, "mean_absolute_difference_as_percent_of_the_mean_size": 38.1, "mean_absolute_difference_in_changes_between_members_as_percent_of_their_mean_size": 33.0}, "rev-vdW-DF2 against r²SCAN+rVV10": {"on_each_member's_sign": {"agree": 5, "disagree": 0}, "on_each_pair's_order": {"agree": 9, "disagree": 0, "too_close_to_tell": 1}, "mean_difference": 0.226, "mean_absolute_difference_as_percent_of_the_mean_size": 13.3, "mean_absolute_difference_in_changes_between_members_as_percent_of_their_mean_size": 20.7}}}, {"quantity": "the change of the work function, in eV", "methods_and_checks": [{"for": ["0.9 per nm², or 1/9 for each (1×1) cell of the unreconstructed face", "3.6 per nm², or 4/9 for each (1×1) cell of the unreconstructed face", "8.2 per nm², or 1 for each (1×1) cell of the unreconstructed face"], "about": "r²SCAN+rVV10, on the lowest structures that a search on learned potentials and DFT's relaxations found. A mean or a change counts from the starting surface. RPBE and rev-vdW-DF2 are single points on the r²SCAN+rVV10 structures and lattice, and of those only rev-vdW-DF2 has dispersion. The cell keeps the untreated lattice, so a modified layer can be strained. Energies have no zero-point, thermal or spin–orbit terms, and none is a barrier. These values haven't been checked against measurements."}, {"for": ["12.8 per nm², or 14/9 for each (1×1) cell of the unreconstructed face", "16.4 per nm², or 2 for each (1×1) cell of the unreconstructed face"], "about": "r²SCAN+rVV10, on the lowest structures that a search on learned potentials and DFT's relaxations found. A mean or a change counts from the starting surface. RPBE and rev-vdW-DF2 are single points on the r²SCAN+rVV10 structures and lattice, and of those only rev-vdW-DF2 has dispersion. The cell keeps the untreated lattice, so a modified layer can be strained. Energies have no zero-point, thermal or spin–orbit terms, and none is a barrier. These values haven't been checked against measurements. A rebuilt layer's shift of levels depends on the structure that its search ended in, which all the methods share. In 76 such layers a second search moved it by a mean 22% (0.24 eV) in r²SCAN+rVV10, and by up to 2 eV, with a change of sign. It moved 78 plain overlayers' shifts by a mean 4%, and seven of those by 0.05 to 0.5 eV."}], "members": [{"member": "0.9 per nm², or 1/9 for each (1×1) cell of the unreconstructed face", "r²SCAN+rVV10": -0.16, "RPBE": -0.15, "rev-vdW-DF2": -0.14}, {"member": "3.6 per nm², or 4/9 for each (1×1) cell of the unreconstructed face", "r²SCAN+rVV10": -0.49, "RPBE": -0.45, "rev-vdW-DF2": -0.43}, {"member": "8.2 per nm², or 1 for each (1×1) cell of the unreconstructed face", "r²SCAN+rVV10": 0.24, "RPBE": 0.2, "rev-vdW-DF2": 0.21}, {"member": "12.8 per nm², or 14/9 for each (1×1) cell of the unreconstructed face", "r²SCAN+rVV10": -0.32, "RPBE": -0.25, "rev-vdW-DF2": -0.22}, {"member": "16.4 per nm², or 2 for each (1×1) cell of the unreconstructed face", "note": "Its own record lists a doubt.", "r²SCAN+rVV10": -0.25, "RPBE": -0.19, "rev-vdW-DF2": -0.16}], "agreement": {"margin": 0.03, "all methods": {"on_each_member's_sign": {"agree": 5, "disagree": 0}, "on_each_pair's_order": {"agree": 9, "disagree": 0, "too_close_to_tell": 1}}, "RPBE against r²SCAN+rVV10": {"on_each_member's_sign": {"agree": 5, "disagree": 0}, "on_each_pair's_order": {"agree": 10, "disagree": 0}, "mean_difference": 0.028, "mean_absolute_difference_as_percent_of_the_mean_size": 15.1, "mean_absolute_difference_in_changes_between_members_as_percent_of_their_mean_size": 16.7}, "rev-vdW-DF2 against r²SCAN+rVV10": {"on_each_member's_sign": {"agree": 5, "disagree": 0}, "on_each_pair's_order": {"agree": 9, "disagree": 0, "too_close_to_tell": 1}, "mean_difference": 0.048, "mean_absolute_difference_as_percent_of_the_mean_size": 20.5, "mean_absolute_difference_in_changes_between_members_as_percent_of_their_mean_size": 20.4}}}, {"quantity": "the energy to take off Co(g), in eV", "methods_and_checks": ["r²SCAN+rVV10. Each value is one local removal from the lowest structure that a search found, with ligands from within 5 Å. What stays behind was only relaxed, so a value is an upper bound, and can jump by several eV between members with the atom that was within reach and how well its hole heals. All the methods share those structures, so their agreement doesn't make such a jump a trend in etching. None has been checked against a measurement. RPBE and rev-vdW-DF2 are single points on the r²SCAN+rVV10 structures and lattice, and of those only rev-vdW-DF2 has dispersion. The cell keeps the untreated lattice, so a modified layer can be strained. Energies have no zero-point, thermal or spin–orbit terms, and none is a barrier."], "members": [{"member": "0.9 per nm², or 1/9 for each (1×1) cell of the unreconstructed face", "note": "Bonds cut: 7 Co–Si and 1 Co–Br.", "r²SCAN+rVV10": 6.09, "RPBE": 5.46, "rev-vdW-DF2": 6.36}, {"member": "3.6 per nm², or 4/9 for each (1×1) cell of the unreconstructed face", "note": "Bonds cut: 7 Co–Si and 1 Co–Br.", "r²SCAN+rVV10": 6.13, "RPBE": 5.47, "rev-vdW-DF2": 6.4}, {"member": "12.8 per nm², or 14/9 for each (1×1) cell of the unreconstructed face", "note": "Bonds cut: 6 Co–Si and 1 Co–Br.", "r²SCAN+rVV10": 6.13, "RPBE": 5.64, "rev-vdW-DF2": 6.48}, {"member": "16.4 per nm², or 2 for each (1×1) cell of the unreconstructed face", "note": "Bonds cut: 5 Co–Si and 2 Co–Br. Its own record lists a doubt.", "r²SCAN+rVV10": 5.59, "RPBE": 5.09, "rev-vdW-DF2": 5.94}], "agreement": {"margin": 0.03, "all methods": {"on_each_member's_sign": {"agree": 4, "disagree": 0}, "on_each_pair's_order": {"agree": 4, "disagree": 0, "too_close_to_tell": 2}}, "RPBE against r²SCAN+rVV10": {"on_each_member's_sign": {"agree": 4, "disagree": 0}, "on_each_pair's_order": {"agree": 4, "disagree": 0, "too_close_to_tell": 2}, "mean_difference": -0.57, "mean_absolute_difference_as_percent_of_the_mean_size": 9.5, "mean_absolute_difference_in_changes_between_members_as_percent_of_their_mean_size": 38.6}, "rev-vdW-DF2 against r²SCAN+rVV10": {"on_each_member's_sign": {"agree": 4, "disagree": 0}, "on_each_pair's_order": {"agree": 5, "disagree": 0, "too_close_to_tell": 1}, "mean_difference": 0.31, "mean_absolute_difference_as_percent_of_the_mean_size": 5.2, "mean_absolute_difference_in_changes_between_members_as_percent_of_their_mean_size": 19.3}}}, {"quantity": "the energy to take off CoBr₃(g), in eV", "methods_and_checks": ["r²SCAN+rVV10. Each value is one local removal from the lowest structure that a search found, with ligands from within 5 Å. What stays behind was only relaxed, so a value is an upper bound, and can jump by several eV between members with the atom that was within reach and how well its hole heals. All the methods share those structures, so their agreement doesn't make such a jump a trend in etching. None has been checked against a measurement. RPBE and rev-vdW-DF2 are single points on the r²SCAN+rVV10 structures and lattice, and of those only rev-vdW-DF2 has dispersion. The cell keeps the untreated lattice, so a modified layer can be strained. Energies have no zero-point, thermal or spin–orbit terms, and none is a barrier."], "members": [{"member": "3.6 per nm², or 4/9 for each (1×1) cell of the unreconstructed face", "note": "Bonds cut: 7 Co–Si, 3 Co–Br and 3 Si–Br. It had none of its 3 ligands, and took 3 from other atoms. With the rest in its lowest known form it would be 5.40 eV in r²SCAN+rVV10.", "r²SCAN+rVV10": 5.63, "RPBE": 3.77, "rev-vdW-DF2": 5.62}, {"member": "8.2 per nm², or 1 for each (1×1) cell of the unreconstructed face", "note": "Bonds cut: 3 Si–Br and 7 Co–Si. It had none of its 3 ligands, and took 3 from other atoms.", "r²SCAN+rVV10": 6.59, "RPBE": 4.18, "rev-vdW-DF2": 6.31}, {"member": "12.8 per nm², or 14/9 for each (1×1) cell of the unreconstructed face", "note": "Bonds cut: 6 Co–Si, 1 Co–Br and 3 Si–Br. It had 1 of its 3 ligands, but by the net change it left 1 of those behind, and took 3 from other atoms.", "r²SCAN+rVV10": 4.78, "RPBE": 2.46, "rev-vdW-DF2": 4.82}, {"member": "16.4 per nm², or 2 for each (1×1) cell of the unreconstructed face", "note": "Bonds cut: 5 Co–Si, 3 Co–Br and 2 Si–Br. It had 1 of its 3 ligands, and took 2 from other atoms. Its own record lists a doubt.", "r²SCAN+rVV10": 5.12, "RPBE": 2.91, "rev-vdW-DF2": 5.21}], "agreement": {"margin": 0.03, "all methods": {"on_each_member's_sign": {"agree": 4, "disagree": 0}, "on_each_pair's_order": {"agree": 6, "disagree": 0}}, "RPBE against r²SCAN+rVV10": {"on_each_member's_sign": {"agree": 4, "disagree": 0}, "on_each_pair's_order": {"agree": 6, "disagree": 0}, "mean_difference": -2.2, "mean_absolute_difference_as_percent_of_the_mean_size": 39.8, "mean_absolute_difference_in_changes_between_members_as_percent_of_their_mean_size": 29.6}, "rev-vdW-DF2 against r²SCAN+rVV10": {"on_each_member's_sign": {"agree": 4, "disagree": 0}, "on_each_pair's_order": {"agree": 6, "disagree": 0}, "mean_difference": -0.04, "mean_absolute_difference_as_percent_of_the_mean_size": 1.9, "mean_absolute_difference_in_changes_between_members_as_percent_of_their_mean_size": 19.5}}}, {"quantity": "the energy to take off SiBr₄(g), in eV", "methods_and_checks": ["r²SCAN+rVV10. Each value is one local removal from the lowest structure that a search found, with ligands from within 5 Å. What stays behind was only relaxed, so a value is an upper bound, and can jump by several eV between members with the atom that was within reach and how well its hole heals. All the methods share those structures, so their agreement doesn't make such a jump a trend in etching. None has been checked against a measurement. RPBE and rev-vdW-DF2 are single points on the r²SCAN+rVV10 structures and lattice, and of those only rev-vdW-DF2 has dispersion. The cell keeps the untreated lattice, so a modified layer can be strained. Energies have no zero-point, thermal or spin–orbit terms, and none is a barrier."], "members": [{"member": "8.2 per nm², or 1 for each (1×1) cell of the unreconstructed face", "note": "Bonds cut: 3 Si–Si, 3 Co–Si and 3 Si–Br. It had 1 of its 4 ligands, and took 3 from other atoms.", "r²SCAN+rVV10": 4.24, "RPBE": 1.04, "rev-vdW-DF2": 3.46}, {"member": "12.8 per nm², or 14/9 for each (1×1) cell of the unreconstructed face", "note": "Bonds cut: 1 Si–Br and 1 Si–Si. It had 3 of its 4 ligands, and took 1 from other atoms.", "r²SCAN+rVV10": 0.45, "RPBE": -1.58, "rev-vdW-DF2": 0.21}, {"member": "16.4 per nm², or 2 for each (1×1) cell of the unreconstructed face", "note": "Bonds cut: 1 Si–Br and 1 Si–Si. It had 3 of its 4 ligands, and took 1 from other atoms. Its own record lists a doubt.", "r²SCAN+rVV10": 0.88, "RPBE": -1.89, "rev-vdW-DF2": 0.5}], "agreement": {"margin": 0.03, "all methods": {"on_each_member's_sign": {"agree": 1, "disagree": 2}, "on_each_pair's_order": {"agree": 2, "disagree": 1}}, "RPBE against r²SCAN+rVV10": {"on_each_member's_sign": {"agree": 1, "disagree": 2}, "on_each_pair's_order": {"agree": 2, "disagree": 1}, "mean_difference": -2.67, "mean_absolute_difference_as_percent_of_the_mean_size": 143.6, "mean_absolute_difference_in_changes_between_members_as_percent_of_their_mean_size": 30.9}, "rev-vdW-DF2 against r²SCAN+rVV10": {"on_each_member's_sign": {"agree": 3, "disagree": 0}, "on_each_pair's_order": {"agree": 3, "disagree": 0}, "mean_difference": -0.467, "mean_absolute_difference_as_percent_of_the_mean_size": 25.1, "mean_absolute_difference_in_changes_between_members_as_percent_of_their_mean_size": 14.2}}}]}